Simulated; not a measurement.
{"series": "Adsorption of ammonia and the primary amines, RNH2, on hydroxylated monoclinic ZrO₂(-111), with 4.5 bridging OH per nm², beyond DFT", "what_changes": "the group R", "about": "These values are gathered from the members' own records, and the series may have further members that aren't given here. A pair of members is compared in the methods that have both. The methods disagree on it if two put it in opposite orders, each by more than any stated margin, and it's otherwise too close to tell if one is within that margin. Signs are counted likewise. A percentage is null where the mean size is within the margin. Agreement between methods doesn't show that they're right.", "quantities": [{"quantity": "adsorption energy, in eV", "methods_and_checks": ["Plane-wave PAW DFT, with one adsorbate in a periodic slab's cell. A learned potential proposed the poses, r²SCAN+rVV10 relaxed the best, and the other functionals took its lowest structure, which they relaxed again on metals and left as it was elsewhere, so another form may be lower in them. Each value is for the lowest structure found in which the adsorbate stays whole, counted from the clean slab and the free adsorbate, and is negative for binding. A member that reacted in every start, or in effect in its lowest structure, is missing. Reactions weren't searched for and no barrier was calculated, so a member with no remark on a lower product may be only metastable too. Members can also differ in their cell, as each one's coverage shows, and unlike surfaces in their slab's thickness and in how fully they're ended. The methods beyond DFT are single points on r²SCAN+rVV10's structures. The RPA takes the whole slab and PBEsol's orbitals, and rSE adds renormalised single excitations. A CCSD(T)-corrected value is RPA+rSE's on the slab, or failing that r²SCAN+rVV10's, plus CCSD(T)'s difference from it on a capped cluster."], "members": [{"member": "NH3", "note": "0.8 per nm²; N bonded to the surface's Zr at 2.40 Å, hydrogen-bonded, with 1 Zr–O bond of the slab opened; in r²SCAN+rVV10 its class is unchecked against measurements; in RPA+rSE its class is unchecked against measurements", "RPA+rSE": -1.19, "RPA": -1.17, "r²SCAN+rVV10": -1.26, "rev-vdW-DF2": -1.18, "RPBE-D3": -1.2, "HSE06-D3": -1.32, "ωB97M-V": -1.26}, {"member": "MeNH2", "note": "0.8 per nm²; N bonded to the surface's Zr at 2.37 Å, hydrogen-bonded, with 1 Zr–O bond of the slab opened; in r²SCAN+rVV10 its class is unchecked against measurements; in RPA+rSE its class is unchecked against measurements", "RPA+rSE": -1.27, "RPA": -1.25, "r²SCAN+rVV10": -1.36, "rev-vdW-DF2": -1.26, "RPBE-D3": -1.29, "HSE06-D3": -1.45, "ωB97M-V": -1.34}, {"member": "aniline", "note": "0.8 per nm²; N bonded to the surface's Zr at 2.44 Å, hydrogen-bonded, with 1 Zr–O bond of the slab opened; in r²SCAN+rVV10 its class is unchecked against measurements; in RPA+rSE its class is unchecked against measurements", "RPA+rSE": -1.39, "RPA": -1.34, "r²SCAN+rVV10": -1.47, "rev-vdW-DF2": -1.28, "RPBE-D3": -1.35, "HSE06-D3": -1.72, "ωB97M-V": -1.59}], "agreement": {"margin": 0.05, "all methods": {"on_each_member's_sign": {"agree": 3, "disagree": 0}, "on_each_pair's_order": {"agree": 2, "disagree": 0, "too_close_to_tell": 1}}, "RPA against RPA+rSE": {"on_each_member's_sign": {"agree": 3, "disagree": 0}, "on_each_pair's_order": {"agree": 3, "disagree": 0}, "mean_difference": 0.03, "mean_absolute_difference_as_percent_of_the_mean_size": 2.3, "mean_absolute_difference_in_changes_between_members_as_percent_of_their_mean_size": 15.0}, "r²SCAN+rVV10 against RPA+rSE": {"on_each_member's_sign": {"agree": 3, "disagree": 0}, "on_each_pair's_order": {"agree": 3, "disagree": 0}, "mean_difference": -0.08, "mean_absolute_difference_as_percent_of_the_mean_size": 6.2, "mean_absolute_difference_in_changes_between_members_as_percent_of_their_mean_size": 10.0}, "rev-vdW-DF2 against RPA+rSE": {"on_each_member's_sign": {"agree": 3, "disagree": 0}, "on_each_pair's_order": {"agree": 2, "disagree": 0, "too_close_to_tell": 1}, "mean_difference": 0.0433, "mean_absolute_difference_as_percent_of_the_mean_size": 3.4, "mean_absolute_difference_in_changes_between_members_as_percent_of_their_mean_size": 50.0}, "RPBE-D3 against RPA+rSE": {"on_each_member's_sign": {"agree": 3, "disagree": 0}, "on_each_pair's_order": {"agree": 3, "disagree": 0}, "mean_difference": 0.00333, "mean_absolute_difference_as_percent_of_the_mean_size": 1.8, "mean_absolute_difference_in_changes_between_members_as_percent_of_their_mean_size": 30.0}, "HSE06-D3 against RPA+rSE": {"on_each_member's_sign": {"agree": 3, "disagree": 0}, "on_each_pair's_order": {"agree": 3, "disagree": 0}, "mean_difference": -0.213, "mean_absolute_difference_as_percent_of_the_mean_size": 16.6, "mean_absolute_difference_in_changes_between_members_as_percent_of_their_mean_size": 100.0}, "ωB97M-V against RPA+rSE": {"on_each_member's_sign": {"agree": 3, "disagree": 0}, "on_each_pair's_order": {"agree": 3, "disagree": 0}, "mean_difference": -0.113, "mean_absolute_difference_as_percent_of_the_mean_size": 8.8, "mean_absolute_difference_in_changes_between_members_as_percent_of_their_mean_size": 65.0}}}]}